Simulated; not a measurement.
{"formula": "SrPtAl2Ge", "space_group": "I4mm", "property": "Bader charges", "method": {"name": "r²SCAN, with Bader's analysis of the density", "program": "our DFT code", "known_error": "In our tests on over 100 crystals, our DFT code's and VASP's mean charges of an element differed by 0.01 e in the median, and by about 0.3 e at most, in perchlorates, where our DFT code's match a calculation with all the electrons."}, "notes": ["A Bader charge is not an oxidation state: in a salt it's usually smaller, and in an alloy it also counts how the atoms share the space.", "Our own script averages the atoms' charges, and gives any maximum of the density on a bond between two like atoms of a non-metal or metalloid to those atoms.", "Electrons between the atoms, as in an electride, count as an atom's unless the density has a maximum there.", "The values leave out spin–orbit coupling."], "structure": {"cell": {"a": 4.235, "c": 11.227}, "sites": [["Sr", "2a", 0, 0, 0], ["Pt", "2a", 0, 0, 0.3632], ["Al", "4b", 0, 0.5, 0.2474], ["Ge", "2a", 0, 0, 0.5971]], "relaxed_in": "r²SCAN", "starting_structure": "a guess, made by putting other elements into another crystal's structure, and relaxing or resizing it with learned potentials"}, "values": {"mean_charges_e": {"Sr": 1.38, "Pt": -3.0, "Al": 1.72, "Ge": -1.82}, "mean_basin_volumes_Å3": {"Sr": 17.9, "Pt": 35.4, "Al": 8.8, "Ge": 29.8}}, "ground_state": {"method": "r²SCAN", "program": "our DFT code", "energy_above_hull_meV_per_atom": 0, "magnetic_order": "none"}, "run_times": {"this_property": ["Our DFT code, r²SCAN single point with Bader charges (5 atoms, 864 k-points): 19 s on 4 vCPUs (AMD EPYC)."]}}